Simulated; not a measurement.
{"property": "binding of a point defect to a dislocation", "host": "Mo", "host_structure": "bcc", "dislocation": "⟨100⟩ edge dislocation", "burgers_vector": "⟨100⟩, 3.13 Å long", "line": "⟨011⟩", "glide_plane": "{011}", "defect": "Sb in place of Mo", "series": ["Substitutes for Mo, and its vacancy, at the ⟨100⟩ edge dislocation in Mo, by defect", "Sb in place of Mo at the dislocations of Mo, by dislocation", "Substitutional Sb at the ⟨100⟩ edge dislocation in bcc elements, by host"], "definition": "The defect's energy in the perfect crystal less that at its best place found at the core, each over the same cell without it, so that a positive value means attraction. The defect is defined by the atoms added and removed, and may take any shape.", "cell": "A periodic cell of 588 atoms, 8.9 Å long along the line, has two straight dislocations of opposite sign. Each lies 20 Å from the nearest other, and the cell was strained to cancel its mean normal stresses across the line, which leaves shear stresses of up to 0.5 GPa. One dislocation takes the defect.", "method": "Plane-wave PAW DFT in our DFT code, at 0 K, with no vibrations or spin–orbit coupling. Every run has a cutoff of 330 eV (the middle of its fade, and below the program's default for many elements) and Gaussian smearing of 0.25 eV. PBEsol relaxed the structures, at its own lattice. The values in r²SCAN and RPBE are single points on those, scaled to each one's own volume. Each supercell's energy follows our DFT code's search for lower electronic states, magnetic ones included. The reference is a perfect supercell of 252 atoms with the same length along the line. Forces are under 0.02 eV/Å, with the atoms over 11 Å across the line from the defect held, on a 1×1×2 k-mesh that is shifted by a quarter step. Half-shifted meshes of 2×2×7 and 3×3×7 in the two cells, run from the same moments with no new search, change PBEsol's binding by +0.00 eV, which is added to each method's value. They also decide between places within 0.08 eV.", "search": "At the core the learned potential PET-MAD made 47 relaxations, from unlike sites and from random leaps. DFT relaxed 5 structures: the lowest of those and some sites picked for their strain or bonding. The perfect crystal was searched likewise, with 1 in DFT.", "known_errors": "This kind of calculation narrowly missed its check against measurements. r²SCAN gave 9 of 13 bindings within a factor of 1.5 (median error 18%), while H in Al, N in Fe, O in Ta and Ag in Al were 36 to 70% too weak. Differences between like cases had 13 of 16 signs right, but a median error of 53%, where 50% was allowed. That covers only the hosts Al, Fe, Ni, Cu, Ag, Ta and W. In a test with embedded-atom potentials, this cell bound a vacancy 3% more strongly in W and 0% more strongly in Fe than a cell over twice as wide. In 5 DFT repeats, a line at least half as long again changed the binding by 0.015 eV (3%) on average. In 11 random cases, a search twice as wide and from another seed changed none by over 0.03 eV (3%). On nine bindings in Al, Cu, Mo and W, eight of them in smaller cells, r²SCAN in VASP differed by 0.012 eV (2%) on average, and by at most 0.035 eV (9%). On 27 in Al, Nb and Ta it differed by 0.029 eV (4%) on average, and most for Fe, whose moments differed too: by 0.12 eV (14%) in Ta, and by 0.23 eV in Nb, where our DFT code found no binding. In 58 tests of r²SCAN, PBEsol and RPBE on small cells, these settings gave forces within 0.5% of those at 600 eV with the default cores.", "binding_energy_eV": {"PBEsol": 1.51, "r²SCAN": 1.48, "RPBE": 1.48}, "agreement": "All find attraction. They span 0.03 eV, or 2% of their mean size.", "by_place": {"about": "PBEsol's binding at each unlike place that it relaxed, on the relaxations' mesh, plus the finer meshes' change of the best place's binding. So the other rows can be 0.1 eV off.", "columns": ["x from the core's middle (Å)", "y", "the clean site's volume (% over the crystal's)", "nearest atoms", "binding (eV)"], "rows": [[0.8, 1.3, 23.7, "9 Mo at 2.64–3.25 Å", 1.51], [-0.8, 3.0, 18.1, "13 Mo at 2.90–3.62 Å", 1.46], [-1.0, 1.3, 21.1, "7 Mo at 2.66–3.05 Å", 1.41], [0.8, -1.1, -6.2, "11 Mo at 2.65–3.29 Å", 0.73], [3.9, -14.6, -0.3, "14 Mo at 2.76–3.16 Å", -0.01, "between the dislocations"]]}, "structures_in_PBEsol": {"about": "Of the main states. Atoms are given in Å from the guest, with z along the line, and at the core y normal to {011}. The crystal's nearest neighbours are 2.71 Å apart. A Löwdin charge depends on its basis, and suits only a comparison of the two places.", "clean_core": {"atoms_unlike_the_crystal's_by_common_neighbour_analysis_in_4.43_ang_of_line": {"other": 12}}, "at_the_core": {"ang_from_the_core's_middle": 1.5, "side": "away from the extra half-plane (stretched)", "clean_site's_Voronoi_volume_percent_over_the_crystal's": 23.7, "nearest_atoms": "9 Mo at 2.64–3.25 Å", "ang_off_its_site": 0.73, "host_atoms_that_moved_over_0.3_bonds": 0, "Lowdin_charge_e": -0.1, "moment_added_to_the_cell_muB": 0.0, "atoms": ["Sb 0.00 0.00 0.00", "Mo 0.07 -2.64 -0.01", "Mo -1.92 1.99 -0.01", "Mo 2.04 1.95 0.00", "Mo 0.13 1.87 2.23", "Mo 0.13 1.87 -2.23", "Mo -2.25 -0.07 2.26", "Mo -2.24 -0.07 -2.27", "Mo 2.37 -0.16 2.21", "Mo 2.37 -0.16 -2.22", "Mo -1.36 -2.49 2.20", "Mo -1.36 -2.49 -2.21", "Mo -2.75 -2.34 0.00", "Mo 1.43 -2.52 2.23", "Mo 1.43 -2.52 -2.24", "Mo 2.87 -2.39 0.00", "Mo -3.86 -0.03 0.00", "Mo 3.98 -0.09 0.00", "Mo 0.05 4.04 0.00"]}, "in_the_perfect_crystal": {"nearest_atoms": "14 Mo at 2.77–3.14 Å", "ang_off_its_site": 0.0, "host_atoms_that_moved_over_0.3_bonds": 0, "Lowdin_charge_e": 0.05, "moment_added_to_the_cell_muB": 0.0, "atoms": ["Sb 0.00 0.00 0.00", "Mo -1.60 0.00 -2.26", "Mo 1.60 0.00 2.26", "Mo 1.61 0.00 -2.26", "Mo -1.61 0.00 2.26", "Mo -1.60 -2.27 0.00", "Mo 1.60 2.27 0.00", "Mo -1.61 2.27 0.00", "Mo 1.61 -2.27 0.00", "Mo 0.00 -2.22 -2.21", "Mo 0.00 2.22 2.21", "Mo 0.00 2.22 -2.21", "Mo 0.00 -2.22 2.21", "Mo -3.14 0.00 0.00", "Mo 3.14 0.00 0.00"]}}, "run_times": ["PBEsol relaxation of the host alone in the dipole's cell, with a search for lower electronic states, in our DFT code (588 atoms): 166 s on one H200.", "a search of a defect's sites and shapes, with the learned potential PET-MAD, 2 runs (252 to 588 atoms): 89 to 175 s each on 16 vCPUs (AMD EPYC).", "PBEsol relaxation of the defect in the dipole's cell, with a search for lower electronic states, in our DFT code, 5 runs (588 atoms): 161 to 208 s each on one H100.", "PBEsol single point of the host alone in the dipole's cell, on a finer mesh, in our DFT code (588 atoms): 70 s on one H200.", "PBEsol single point of the defect in the dipole's cell, on a finer mesh, in our DFT code, 2 runs (588 atoms): 88 to 90 s each on one H100.", "r²SCAN single point of the defect in the dipole's cell, with a search for lower electronic states, in our DFT code (588 atoms): 258 s on one H100.", "r²SCAN single point of the host alone in the dipole's cell, with a search for lower electronic states, in our DFT code (588 atoms): 254 s on one H200.", "RPBE single point of the defect in the dipole's cell, with a search for lower electronic states, in our DFT code (588 atoms): 136 s on one H100.", "RPBE single point of the host alone in the dipole's cell, with a search for lower electronic states, in our DFT code (588 atoms): 136 s on one H200.", "PBEsol relaxation of the host alone in the perfect supercell, with a search for lower electronic states, in our DFT code (252 atoms): 1,207 s on 16 vCPUs (AMD EPYC).", "PBEsol relaxation of the defect in the perfect supercell, with a search for lower electronic states, in our DFT code (252 atoms): 35 s on one H100.", "PBEsol single point of the host alone in the perfect supercell, on a finer mesh, in our DFT code (252 atoms): 23 s on one H200.", "PBEsol single point of the defect in the perfect supercell, on a finer mesh, in our DFT code (252 atoms): 29 s on one H100.", "r²SCAN single point of the defect in the perfect supercell, with a search for lower electronic states, in our DFT code (252 atoms): 53 s on one H100.", "r²SCAN single point of the host alone in the perfect supercell, with a search for lower electronic states, in our DFT code (252 atoms): 2,073 s on 16 vCPUs (AMD EPYC).", "RPBE single point of the defect in the perfect supercell, with a search for lower electronic states, in our DFT code (252 atoms): 31 s on one H100.", "RPBE single point of the host alone in the perfect supercell, with a search for lower electronic states, in our DFT code (252 atoms): 1,298 s on 16 vCPUs (AMD EPYC)."]}